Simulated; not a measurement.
{"series": "The cleavage of hcp crystals on (0 0 0 1), with H between sites, 1 in 1 cell", "what_changes": "the crystal", "about": "These values are gathered from the members' own records, and the series may have further members that aren't given here. A pair of members is compared in the methods that have both. The methods disagree on it if two put it in opposite orders, each by more than any stated margin, and it's otherwise too close to tell if one is within that margin. Signs are counted likewise. A percentage is null where the mean size is within the margin. Agreement between methods doesn't show that they're right.", "quantities": [{"quantity": "the change in the relaxed work of separation, in eV for each guest", "methods_and_checks": [{"for": ["Co"], "about": "The work of separation is the energy to part the crystal at a cut, per unit area, and so is the sum of the two new faces' energies. The rigid one moves the two sides apart with no atom relaxed, and the traction is its slope with the opening. The relaxed work's change for each guest is the guest's energy on the new face less that in the crystal, which is the segregation energy in Rice and Wang's theory of embrittlement. A negative one weakens the crystal. The number of guests is fixed, as in a fast fracture, and every cell is neutral. PBEsol relaxed a member in VASP 6.6.1 (a patched build), and any other functional is a single point on its structures, strained to its own lattice but for HSE06 and r²SCAN+rVV10. On the cases calculated so far, the main method passed its check against published measurements, most of them taken from abstracts or at second hand: against hydrogen's measured heats of adsorption on metals, less those of solution, the sign was right in 16 of 16. The size was off by 27% (0.19 eV) at the median of 16, and typically 1.3 times the measured one, and the order was right in 96% of the pairs whose measurements differ by over 30%."}, {"for": ["Ru"], "about": "The work of separation is the energy to part the crystal at a cut, per unit area, and so is the sum of the two new faces' energies. The rigid one moves the two sides apart with no atom relaxed, and the traction is its slope with the opening. The relaxed work's change for each guest is the guest's energy on the new face less that in the crystal, which is the segregation energy in Rice and Wang's theory of embrittlement. A negative one weakens the crystal. The number of guests is fixed, as in a fast fracture, and every cell is neutral. r²SCAN relaxed a member in VASP 6.6.1 (a patched build), and any other functional is a single point on its structures, strained to its own lattice but for HSE06 and r²SCAN+rVV10. On the cases calculated so far, the main method passed its check against published measurements, most of them taken from abstracts or at second hand: against hydrogen's measured heats of adsorption on metals, less those of solution, the sign was right in 16 of 16. The size was off by 27% (0.19 eV) at the median of 16, and typically 1.3 times the measured one, and the order was right in 96% of the pairs whose measurements differ by over 30%."}], "members": [{"member": "Co", "PBEsol": -0.55, "r2SCAN": -0.56, "RPBE": -0.56, "r2SCAN+rVV10": -0.55}, {"member": "Ru", "r2SCAN": -0.9, "PBEsol": -0.84, "RPBE": -0.83, "r2SCAN+rVV10": -0.89}], "agreement": {"margin": 0.03, "all methods": {"on_each_member's_sign": {"agree": 2, "disagree": 0}, "on_each_pair's_order": {"agree": 1, "disagree": 0}}, "r2SCAN against PBEsol": {"on_each_member's_sign": {"agree": 2, "disagree": 0}, "on_each_pair's_order": {"agree": 1, "disagree": 0}, "mean_difference": -0.035, "mean_absolute_difference_as_percent_of_the_mean_size": 5.0, "mean_absolute_difference_in_changes_between_members_as_percent_of_their_mean_size": 17.2}, "RPBE against PBEsol": {"on_each_member's_sign": {"agree": 2, "disagree": 0}, "on_each_pair's_order": {"agree": 1, "disagree": 0}, "mean_difference": 0.0, "mean_absolute_difference_as_percent_of_the_mean_size": 1.4, "mean_absolute_difference_in_changes_between_members_as_percent_of_their_mean_size": 6.9}, "r2SCAN+rVV10 against PBEsol": {"on_each_member's_sign": {"agree": 2, "disagree": 0}, "on_each_pair's_order": {"agree": 1, "disagree": 0}, "mean_difference": -0.025, "mean_absolute_difference_as_percent_of_the_mean_size": 3.6, "mean_absolute_difference_in_changes_between_members_as_percent_of_their_mean_size": 17.2}}}, {"quantity": "the change in the peak of the rigid traction, in per cent", "methods_and_checks": [{"for": ["Co"], "about": "The work of separation is the energy to part the crystal at a cut, per unit area, and so is the sum of the two new faces' energies. The rigid one moves the two sides apart with no atom relaxed, and the traction is its slope with the opening. The relaxed work's change for each guest is the guest's energy on the new face less that in the crystal, which is the segregation energy in Rice and Wang's theory of embrittlement. A negative one weakens the crystal. The number of guests is fixed, as in a fast fracture, and every cell is neutral. PBEsol relaxed a member in VASP 6.6.1 (a patched build), and any other functional is a single point on its structures, strained to its own lattice but for HSE06 and r²SCAN+rVV10. On the cases calculated so far, the main method passed its check against published measurements, most of them taken from abstracts or at second hand: against hydrogen's measured heats of adsorption on metals, less those of solution, the sign was right in 16 of 16. The size was off by 27% (0.19 eV) at the median of 16, and typically 1.3 times the measured one, and the order was right in 96% of the pairs whose measurements differ by over 30%."}, {"for": ["Ru"], "about": "The work of separation is the energy to part the crystal at a cut, per unit area, and so is the sum of the two new faces' energies. The rigid one moves the two sides apart with no atom relaxed, and the traction is its slope with the opening. The relaxed work's change for each guest is the guest's energy on the new face less that in the crystal, which is the segregation energy in Rice and Wang's theory of embrittlement. A negative one weakens the crystal. The number of guests is fixed, as in a fast fracture, and every cell is neutral. r²SCAN relaxed a member in VASP 6.6.1 (a patched build), and any other functional is a single point on its structures, strained to its own lattice but for HSE06 and r²SCAN+rVV10. On the cases calculated so far, the main method passed its check against published measurements, most of them taken from abstracts or at second hand: against hydrogen's measured heats of adsorption on metals, less those of solution, the sign was right in 16 of 16. The size was off by 27% (0.19 eV) at the median of 16, and typically 1.3 times the measured one, and the order was right in 96% of the pairs whose measurements differ by over 30%."}], "members": [{"member": "Co", "PBEsol": -15.8, "r2SCAN": -25.4, "RPBE": -17.7, "r2SCAN+rVV10": -24.4}, {"member": "Ru", "r2SCAN": -23.3, "PBEsol": -19.0, "RPBE": -20.2, "r2SCAN+rVV10": -22.1}], "agreement": {"margin": 1.0, "all methods": {"on_each_member's_sign": {"agree": 2, "disagree": 0}, "on_each_pair's_order": {"agree": 0, "disagree": 1}}, "r2SCAN against PBEsol": {"on_each_member's_sign": {"agree": 2, "disagree": 0}, "on_each_pair's_order": {"agree": 0, "disagree": 1}, "mean_difference": -6.95, "mean_absolute_difference_as_percent_of_the_mean_size": 39.9, "mean_absolute_difference_in_changes_between_members_as_percent_of_their_mean_size": 165.6}, "RPBE against PBEsol": {"on_each_member's_sign": {"agree": 2, "disagree": 0}, "on_each_pair's_order": {"agree": 1, "disagree": 0}, "mean_difference": -1.55, "mean_absolute_difference_as_percent_of_the_mean_size": 8.9, "mean_absolute_difference_in_changes_between_members_as_percent_of_their_mean_size": 21.9}, "r2SCAN+rVV10 against PBEsol": {"on_each_member's_sign": {"agree": 2, "disagree": 0}, "on_each_pair's_order": {"agree": 0, "disagree": 1}, "mean_difference": -5.85, "mean_absolute_difference_as_percent_of_the_mean_size": 33.6, "mean_absolute_difference_in_changes_between_members_as_percent_of_their_mean_size": 171.9}}}]}